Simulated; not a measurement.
{"formula": "Ra2PBr", "space_group": "R-3m", "property": "Bader charges", "method": {"name": "r²SCAN+rVV10, with Bader's analysis of the density", "program": "our DFT code", "known_error": "In our tests on over 100 crystals, our DFT code's and VASP's mean charges of an element differed by 0.01 e in the median, and by about 0.3 e at most, in perchlorates, where our DFT code's match a calculation with all the electrons."}, "notes": ["A Bader charge is not an oxidation state: in a salt it's usually smaller, and in an alloy it also counts how the atoms share the space.", "Our own script averages the atoms' charges, and gives any maximum of the density on a bond between two like atoms of a non-metal or metalloid to those atoms.", "The values leave out spin–orbit coupling.", "The remaining notes are on the crystal's structure and ground state.", "Nearly all the compounds of Ra from which the hull is built are copies of like elements' compounds, so a missing competing phase is likelier than usual.", "The gap in r²SCAN+rVV10 is typically 20 to 30% too narrow, by our tests.", "With spin–orbit coupling a gap in r²SCAN+rVV10 is usually too narrow, so it needn't be nearer the real one than the gap without."], "structure": {"cell": {"a": 4.816, "c": 24.081}, "sites": [["Ra", "6c", 0, 0, 0.2615], ["P", "3a", 0, 0, 0], ["Br", "3b", 0, 0, 0.5]], "relaxed_in": "r²SCAN+rVV10", "starting_structure": "a guess, made by putting other elements into another crystal's structure, with its cell estimated from like compounds, by learned potentials and a fit to DFT's volumes"}, "values": {"mean_charges_e": {"Ra": 1.4, "P": -1.94, "Br": -0.86}, "mean_basin_volumes_Å3": {"Ra": 35.1, "P": 45.4, "Br": 45.6}}, "ground_state": {"method": "r²SCAN+rVV10", "program": "our DFT code", "energy_above_hull_meV_per_atom": 0, "magnetic_order": "none"}, "run_times": {"this_property": ["Our DFT code, r²SCAN+rVV10 single point with Bader charges (4 atoms, 256 k-points): 18 s on 4 vCPUs (Intel Xeon)."]}}